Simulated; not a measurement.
{"material": "Fm-3m Ac(110) on C2/c PaCl₅(110)", "family": "metals on semiconductors and insulators", "design": {"substrate": "PaCl5", "film": "Ac", "fit": 1}, "method": "One abrupt interface between two stoichiometric slabs in vacuum, at 0 K, with the film strained to the substrate. Indices are on the axes of each space group's standard setting. Each crystal was relaxed beforehand in r²SCAN+rVV10 in VASP. The learned potential PET-MAD ranked its faces and endings, and with D3 chose the arrangement, and but for magnetic metals and some other magnets set the film's thinning and inner displacements and each slab's far face, which DFT holds as they are. r²SCAN+rVV10 in our DFT code (PAW, 480 eV, dipole correction) relaxed up to 6 Å on each side of the interface, and the same atoms of each slab alone, for up to three pairs of endings. The values are those of the pair with the highest work of separation less the cost of its two cuts, which is the potential's less what the bare slabs gain in DFT. Band edges are those of the unstrained bulk crystals in HSE06, plus any spin–orbit shift from r²SCAN in VASP, lined up by the atoms' potentials in each slab's middle, and followed to the interface along any field there.", "check_against_measurements": {"summary": "The barriers were compared with published measurements on 249 pairs, whatever face was measured and with a pair's two barriers related by its measured gap, and were 0.45 eV off for electrons and 0.53 for holes (root mean square), with the largest misses on wide gaps. Their differences between two substrates under one metal beat predicting none, though for electrons only narrowly without the gaps of over 5 eV, but those between two metals on one substrate didn't: they were 0.44 eV off against 0.38, though 70% of those measured at 0.2 eV or more had the right sign. The works were compared with those of 62 pairs, mostly from liquid drops on ceramics or glass and then raised by 28% (the median by which the solid metals' calculated surface energies exceed their liquids' measured surface tensions), and were 0.76 J/m² too high on average, most of all on nitrides, SiC and diamond, and their differences were worse than predicting none (1.04 against 0.54 J/m²). The dipole is unchecked. Where two metals' barriers were calculated to differ by 0.65 eV or more, the measured difference was typically a third of that, so a ranking of metals is the calculation's, and may not hold in real contacts. The 25 electron barriers that were calculated at 0.6 eV or less, with 1.5 eV or more for holes, were 0.5 eV too low on average. About a fifth of the library was added after this comparison: most of its magnets, ordered alloys and semimetals, every crystal of over 24 atoms, and those with Pr, Nd or a noble gas. Eleven electron barriers with those metals, seven of them Cr's, were then 0.77 eV off, or 0.43 without Cr on BN, which was 2.2 eV too low. Three more were stopped unfinished.", "properties": {"electron barrier": {"bar": "missed, with an error in a change of substrate of 0.63 eV, against a bar of 0.40 and 1.31 for predicting no change", "least_change_taken_as_resolved": "0.65 eV"}, "hole barrier": {"bar": "missed, with an error in a change of substrate of 0.80 eV, against a bar of 0.40 and 1.71 for predicting no change", "least_change_taken_as_resolved": "0.8 eV"}}, "failed": {"a barrier's change between two metals on one substrate": "an error of 0.44 eV, against a bar of 0.40 and 0.38 for predicting no change", "work of separation": "an error in a change of 1.04 J/m², against a bar of 0.45 and 0.54 for predicting no change"}}, "known_limit": "Against measurements of liquid metals on crystals with a gap, this method's works of separation did worse than predicting no change. They are those of ideal, clean faces, and can be many times the measured ones, above all on diamond, SiC and nitrides.", "warnings": ["Nothing tests how far the two crystals would react in time, or whether this interface could be grown. Other faces, endings or oxygen contents can give very different values."], "caution": "Some of these results are doubtful; see the notes after them.", "substrate": {"formula": "PaCl5", "space_group": "C2/c", "lattice_lengths_A": [7.935, 11.316, 8.408], "face": "(110)", "cells_in_the_ending": 1, "outer_planes_before_relaxing": "Cl, Cl₂ at 0.7 Å, Cl₂ at 1.6 Å, Pa at 2.0 Å", "on_the_relaxed_bare_face": "each element's outermost atom lies at a depth of 0.0 Å for Cl and 2.0 Å for Pa", "hse06_gap_eV": 3.5, "r2scan_rvv10_gap_without_spin_orbit_coupling_eV": 2.66, "spin_orbit_coupling_included": true, "bare_ionisation_energy_eV": 8.7, "bare_electron_affinity_eV": 5.2}, "film": {"formula": "Ac", "space_group": "Fm-3m", "lattice_lengths_A": [5.657, 5.657, 5.657], "face": "(110)", "cells_in_the_ending": 1, "outer_planes_before_relaxing": "Ac, Ac at 2.0 Å", "note": "The lattice lengths are the unstrained crystal's, and the bare levels the strained film's.", "bare_work_function_eV": 2.84}, "fit": "5 cells of Ac(110) on 2 of PaCl₅(110), with [1-12] along [1-10], in 114.6 Å² and 102 atoms; the film is strained by +2.4% and −1.1% in the plane and −0.7% along its normal", "values": {"electron_barrier_eV": 0.43, "hole_barrier_eV": 3.07, "work_of_separation_J_per_m2": 1.42, "shortest_distance_across_A": 2.9, "interface_dipole_eV": -2.79}, "standard_errors": {"electron_barrier_eV": 0.2, "hole_barrier_eV": 0.2, "interface_dipole_eV": 0.2}, "definitions": {"electron_barrier_eV": "The substrate's conduction edge less the Fermi level.", "hole_barrier_eV": "The Fermi level less the substrate's valence edge.", "work_of_separation_J_per_m2": "The energy to part the interface into two relaxed slabs, with the film still strained.", "shortest_distance_across_A": "The shortest distance between an atom of the substrate and one of the film.", "interface_dipole_eV": "How far joining raises the film's levels against the substrate's, from where a common vacuum level puts them.", "standard_errors": "Rough allowances for tied endings, a field in a slab, charge in r²SCAN's bands or a semimetal's gap on the k-mesh. They aren't statistical, and leave out the method's own error."}, "search": ["the learned potential PET-MAD, with D3's dispersion, relaxed 32 placings, and has a work of separation of 1.85 J/m² for this one", "PaCl₅ ends, before relaxing and in one cell of its face, in Cl, Cl₂ at 0.7 Å, Cl₂ at 1.6 Å, Pa at 2.0 Å"], "other_endings": [], "bonding": "shortest distance across 2.90 Å (Ac–Cl, the film's atom first); contacts within 1.17 times their covalent radii and 0.7 Å of both atoms' shortest: Ac–Cl 27.0 per nm² at 2.90–3.53 Å, Ac–Pa 0.9 per nm² at 3.65 Å", "structure": {"cell_A": [[6.91, 0.0, 0.0], [2.776, 16.586, 0.0], [0.0, 0.0, 40.96]], "symbols": "Cl Cl Cl Cl Cl Pa Pa Cl Cl Cl Cl Cl Cl Cl Cl Cl Cl Pa Pa Cl Cl Cl Cl Cl Cl Cl Cl Cl Cl Pa Pa Cl Cl Cl Cl Cl Cl Cl Cl Cl Cl Pa Pa Cl Cl Cl Cl Cl Cl Cl Cl Cl Cl Pa Pa Cl Cl Cl Cl Cl Cl Cl Cl Cl Cl Pa Pa Cl Cl Cl Cl Cl Ac Ac Ac Ac Ac Ac Ac Ac Ac Ac Ac Ac Ac Ac Ac Ac Ac Ac Ac Ac Ac Ac Ac Ac Ac Ac Ac Ac Ac Ac", "substrate_atoms": 72, "positions_from_the_learned_potential_A": [[3.29, 4.97, 6.66], [6.68, 5.81, 7.26], [3.95, 1.04, 7.45], [1.86, 8.13, 8.1], [0.77, 2.92, 8.39], [1.85, 5.44, 8.65], [2.6, 1.06, 9.55], [3.47, 3.6, 10.09], [4.14, 6.62, 9.82], [7.52, 5.77, 10.78], [4.65, 0.69, 10.96], [1.1, 1.17, 11.53], [5.66, 3.48, 12.91], [2.19, 4.08, 13.53], [7.56, 7.43, 13.73], [4.15, 6.44, 14.51], [3.23, 1.22, 14.58], [4.23, 3.74, 14.92], [6.27, 7.66, 15.83], [5.88, 1.88, 16.17], [6.35, 4.96, 16.24], [2.94, 3.97, 17.02], [1.4, 7.32, 17.22], [4.84, 7.91, 17.84], [1.06, 2.05, 19.17], [4.45, 2.31, 20.05], [3.03, 5.32, 19.84], [6.16, 4.83, 21.43], [6.86, 7.81, 20.53], [6.63, 2.08, 21.21], [1.7, 6.18, 21.68], [1.89, 0.19, 22.19], [1.77, 3.52, 22.79], [5.14, 2.19, 23.67], [3.76, 5.94, 23.59], [7.94, 7.43, 24.12], [4.68, 13.26, 6.66], [8.07, 14.1, 7.26], [5.33, 9.33, 7.45], [3.25, 16.43, 8.1], [2.16, 11.21, 8.39], [3.24, 13.73, 8.65], [3.99, 9.35, 9.55], [4.86, 11.89, 10.09], [5.53, 14.91, 9.82], [8.9, 14.06, 10.78], [6.04, 8.98, 10.96], [2.49, 9.46, 11.53], [7.05, 11.78, 12.91], [3.58, 12.37, 13.53], [8.95, 15.72, 13.73], [5.54, 14.73, 14.51], [4.62, 9.51, 14.58], [5.62, 12.03, 14.92], [7.65, 15.95, 15.83], [7.27, 10.18, 16.17], [7.74, 13.25, 16.24], [4.33, 12.26, 17.02], [2.79, 15.61, 17.22], [6.23, 16.2, 17.84], [2.31, 10.62, 18.91], [5.78, 10.81, 19.94], [4.6, 13.99, 19.78], [7.77, 13.02, 21.5], [8.29, 16.1, 21.36], [7.97, 10.25, 20.97], [3.35, 14.23, 21.85], [3.28, 8.39, 21.35], [3.38, 11.4, 22.4], [6.44, 10.22, 23.43], [5.34, 13.48, 23.72], [2.75, 15.21, 24.39], [6.75, 9.64, 34.3], [5.5, 6.32, 32.49], [6.75, 9.63, 30.55], [5.85, 5.88, 28.58], [7.11, 8.92, 26.67], [6.29, 5.02, 24.62], [4.54, 12.96, 34.3], [3.3, 9.63, 32.49], [4.54, 12.95, 30.55], [3.58, 9.19, 28.39], [4.95, 12.37, 26.71], [3.84, 8.93, 24.3], [9.25, 16.27, 34.3], [8.0, 12.95, 32.49], [9.24, 16.27, 30.55], [8.19, 12.34, 28.56], [2.74, 15.45, 27.28], [8.32, 12.3, 24.6], [4.26, 3.0, 34.3], [5.79, 16.27, 32.49], [4.26, 3.0, 30.55], [6.1, 15.8, 28.47], [4.68, 2.29, 26.9], [6.79, 15.93, 24.35], [2.05, 6.32, 34.3], [0.8, 3.0, 32.49], [2.05, 6.31, 30.55], [1.11, 2.7, 28.59], [2.69, 5.7, 26.67], [1.14, 1.62, 25.01]], "relaxed_positions_A": [[3.29, 4.97, 6.66], [6.68, 5.81, 7.26], [3.95, 1.04, 7.45], [1.86, 8.13, 8.1], [0.77, 2.92, 8.39], [1.85, 5.44, 8.65], [2.6, 1.06, 9.55], [3.47, 3.6, 10.09], [4.14, 6.62, 9.82], [7.52, 5.77, 10.78], [4.65, 0.69, 10.96], [1.1, 1.17, 11.53], [5.66, 3.48, 12.91], [2.19, 4.08, 13.53], [7.56, 7.43, 13.73], [4.15, 6.44, 14.51], [3.23, 1.22, 14.58], [4.23, 3.74, 14.92], [6.27, 7.66, 15.83], [5.88, 1.88, 16.17], [6.35, 4.96, 16.24], [2.94, 3.97, 17.02], [1.4, 7.32, 17.22], [4.84, 7.91, 17.84], [1.01, 2.08, 19.24], [4.39, 2.28, 20.22], [2.97, 5.33, 19.96], [6.16, 4.79, 21.52], [6.84, 7.78, 20.69], [6.62, 2.04, 21.35], [1.68, 6.16, 21.91], [1.84, 0.15, 22.28], [1.74, 3.47, 22.92], [5.22, 2.27, 23.85], [3.76, 5.92, 23.83], [8.03, 7.48, 24.35], [4.68, 13.26, 6.66], [8.07, 14.1, 7.26], [5.33, 9.33, 7.45], [3.25, 16.43, 8.1], [2.16, 11.21, 8.39], [3.24, 13.73, 8.65], [3.99, 9.35, 9.55], [4.86, 11.89, 10.09], [5.53, 14.91, 9.82], [8.9, 14.06, 10.78], [6.04, 8.98, 10.96], [2.49, 9.46, 11.53], [7.05, 11.78, 12.91], [3.58, 12.37, 13.53], [8.95, 15.72, 13.73], [5.54, 14.73, 14.51], [4.62, 9.51, 14.58], [5.62, 12.03, 14.92], [7.65, 15.95, 15.83], [7.27, 10.18, 16.17], [7.74, 13.25, 16.24], [4.33, 12.26, 17.02], [2.79, 15.61, 17.22], [6.23, 16.2, 17.84], [2.3, 10.62, 19.0], [5.76, 10.77, 19.98], [4.57, 14.02, 19.97], [7.74, 12.97, 21.5], [8.34, 16.06, 21.35], [7.94, 10.23, 21.08], [3.28, 14.13, 22.09], [3.23, 8.4, 21.53], [3.34, 11.36, 22.57], [6.43, 10.14, 23.55], [5.4, 13.45, 23.91], [2.79, 15.13, 24.61], [7.19, 8.92, 34.64], [5.94, 5.6, 32.83], [7.19, 8.92, 30.88], [5.93, 5.77, 28.77], [7.16, 9.05, 26.83], [6.38, 5.01, 24.66], [4.98, 12.24, 34.64], [3.73, 8.92, 32.83], [4.98, 12.23, 30.88], [3.7, 9.07, 28.63], [4.9, 12.52, 26.97], [3.8, 8.94, 24.48], [9.68, 15.56, 34.64], [8.43, 12.24, 32.83], [9.68, 15.55, 30.88], [8.3, 12.26, 28.79], [2.46, 15.56, 27.46], [8.22, 12.4, 24.62], [4.7, 2.29, 34.64], [6.22, 15.55, 32.83], [4.69, 2.28, 30.88], [6.01, 15.77, 28.68], [4.62, 2.39, 27.05], [6.92, 15.98, 24.1], [2.49, 5.61, 34.64], [1.24, 2.29, 32.83], [2.48, 5.6, 30.88], [1.12, 2.53, 28.73], [2.6, 5.78, 26.96], [1.14, 1.48, 25.09]], "largest_force_eV_per_A": 0.189}, "notes_on_the_results": {"warnings": ["The Fermi level has reached r²SCAN's own conduction band, whose carriers hold it back, so the barriers are less sure. The edges are read just behind the relaxed atoms.", "The joined cell has rearranged, moving an atom of Cl in PaCl₅ by 1.4 Å and an atom of Ac in Ac by 1.2 Å, and another search could end elsewhere.", "In the joined cell, through much of the slab of PaCl₅, some distances between neighbours have changed by about 0.4 Å beyond any strain, so it may no longer have the structure that is named.", "Relaxation hadn't settled in the joined cell (0.19 eV/Å)."]}, "run_times": ["structure search with the learned potential PET-MAD and D3 (102 atoms): 200 s on 16 vCPUs (AMD EPYC).", "r²SCAN+rVV10 potentials and edges of a bulk crystal in our DFT code (12 atoms): 25 s on 16 vCPUs (AMD EPYC).", "HSE06 band edges of a bulk crystal in our DFT code (12 atoms): 91 s on 16 vCPUs (AMD EPYC).", "r²SCAN+rVV10 relaxation of a slab in our DFT code, 5 runs (30 to 102 atoms): 384 to 10,944 s each on 16 vCPUs (Intel Xeon).", "r²SCAN+rVV10 single point of a slab in our DFT code (102 atoms): 3,066 s on 60 vCPUs (Intel Xeon).", "r²SCAN+rVV10 single point of a slab in our DFT code, 2 runs (30 to 72 atoms): 166 to 496 s each on 16 vCPUs (Intel Xeon).", "r²SCAN+rVV10 single point of a slab in our DFT code, with no result as it stopped with an error, 2 runs: 4 to 6 s each on 16 vCPUs (AMD EPYC, Intel Xeon)."]}